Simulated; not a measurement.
{"series": "Defects on a site of Ti in anatase TiO2, at the charge -1", "what_changes": "the guest", "about": "These values are gathered from the members' own records, and the series may have further members that aren't given here. A pair of members is compared in the methods that have both. The methods disagree on it if two put it in opposite orders, each by more than any stated margin, and it's otherwise too close to tell if one is within that margin. Signs are counted likewise. A percentage is null where the mean size is within the margin. Agreement between methods doesn't show that they're right.", "quantities": [{"quantity": "the relaxation volume with the Fermi level tied to the valence band's edge, in Å³", "methods_and_checks": ["Plane-wave PAW DFT, from supercells' stresses, with each method on its own lattice. Against measurements, and as a share of their mean size, HSE06 missed the volumes of 12 dopants in Si, Ge, GaAs and diamond by 20% on average, the pressure shifts of 16 levels in Si, Ge, GaAs and InP by 19%, and the traceless dipoles of 6 defects in Si and diamond by 26%, with every clear sign right. Most of those levels' shifts are largely the band's own. No other host was checked, and so no oxide or nitride."], "members": [{"member": "Al on a site of Ti", "HSE06": -3.5, "DD-r²SCAN": -3.8, "r²SCAN": -4.2}, {"member": "Bi on a site of Ti", "HSE06": 20.6, "DD-r²SCAN": 20.3, "r²SCAN": 20.4}, {"member": "Co on a site of Ti", "HSE06": 0.7, "DD-r²SCAN": 0.4, "r²SCAN": 0.2}, {"member": "Cr on a site of Ti", "HSE06": -0.3, "DD-r²SCAN": -0.5, "r²SCAN": -1.1}, {"member": "Cu on a site of Ti", "HSE06": -0.7, "DD-r²SCAN": -1.2, "r²SCAN": -1.1}, {"member": "Fe on a site of Ti", "HSE06": 1.9, "DD-r²SCAN": 1.6, "r²SCAN": 1.2}, {"member": "Mn on a site of Ti", "HSE06": 1.6, "DD-r²SCAN": 1.3, "r²SCAN": 0.5}, {"member": "Ni on a site of Ti", "HSE06": -1.8, "DD-r²SCAN": -2.2, "r²SCAN": -2.6}, {"member": "Sc on a site of Ti", "HSE06": 6.5, "DD-r²SCAN": 6.4, "r²SCAN": 6.1}, {"member": "Y on a site of Ti", "HSE06": 15.5, "DD-r²SCAN": 15.4, "r²SCAN": 15.4}, {"member": "vanadium on a site of Ti", "HSE06": 1.4, "DD-r²SCAN": 1.3, "r²SCAN": 0.1}], "agreement": {"margin": 0.7, "all methods": {"on_each_member's_sign": {"agree": 6, "disagree": 0, "too_close_to_tell": 5}, "on_each_pair's_order": {"agree": 49, "disagree": 0, "too_close_to_tell": 6}}, "DD-r²SCAN against HSE06": {"on_each_member's_sign": {"agree": 8, "disagree": 0, "too_close_to_tell": 3}, "on_each_pair's_order": {"agree": 50, "disagree": 0, "too_close_to_tell": 5}, "mean_difference": -0.264, "mean_absolute_difference_as_percent_of_the_mean_size": 5.3, "mean_absolute_difference_in_changes_between_members_as_percent_of_their_mean_size": 1.8}, "r²SCAN against HSE06": {"on_each_member's_sign": {"agree": 6, "disagree": 0, "too_close_to_tell": 5}, "on_each_pair's_order": {"agree": 49, "disagree": 0, "too_close_to_tell": 6}, "mean_difference": -0.636, "mean_absolute_difference_as_percent_of_the_mean_size": 12.8, "mean_absolute_difference_in_changes_between_members_as_percent_of_their_mean_size": 5.4}}}]}